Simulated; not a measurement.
{"material": "P6₃mc AlN(11-20) on Cm ScAl₃N₄(010) [wurtzite (11-20)]", "family": "junctions of semiconductors and insulators", "design": {"substrate": "ScAl3N4", "film": "AlN", "fit": 1}, "method": "One abrupt interface between two stoichiometric slabs in vacuum, at 0 K, with the film strained to the substrate. Indices are on the axes of each space group's standard setting. Each crystal was relaxed beforehand in r²SCAN+rVV10 in VASP. The learned potential PET-MAD ranked its faces and endings, and with D3 chose the arrangement, and but for magnetic metals and some other magnets set the film's thinning and inner displacements and each slab's far face, which DFT holds as they are. r²SCAN+rVV10 in our DFT code (PAW, 480 eV, dipole correction) relaxed up to 6 Å on each side of the interface, and the same atoms of each slab alone, for up to three pairs of endings. The values are those of the pair with the highest work of separation less the cost of its two cuts, which is the potential's less what the bare slabs gain in DFT. Band edges are those of the unstrained bulk crystals in HSE06, plus any spin–orbit shift from r²SCAN in VASP, lined up by the atoms' potentials in each slab's middle, and followed to the interface along any field there.", "check_against_measurements": {"summary": "The valence offsets were compared with published measurements on 103 pairs, whatever face was measured, and the conduction offsets on 40, many of them derived from measured gaps. They were 0.91 and 0.93 eV off (root mean square). Half of the valence offsets were within 0.38 eV, but 19 missed by over 1 eV, and the worst by 3.9 eV. Sorted afterwards, those with a face that is said to be made neutral by a partly filled plane, or with a warning of a field, did no better than predicting no change, and those with a gap of over 6 eV were about 1.2 eV off. The work and the dipole are unchecked. About a fifth of the library was added after this comparison: most of its magnets, ordered alloys and semimetals, every crystal of over 24 atoms, and those with Pr, Nd or a noble gas.", "properties": {"valence offset": {"bar": "missed, with a mean error in a change of 0.92 eV, against a bar of 0.35 and 1.76 for predicting no change", "least_change_taken_as_resolved": "0.95 eV"}, "conduction offset": {"bar": "missed, with a mean error in a change of 0.70 eV, against a bar of 0.35 and 1.42 for predicting no change", "least_change_taken_as_resolved": "0.95 eV"}}}, "known_limit": "Our DFT code often warns that a k-mesh, which is shifted off Γ, lacks the crystal's symmetry. For 107 bulk crystals with that warning, the HSE06 gaps were within 0.1 eV of VASP's. Its effect on the slabs is untested.", "warnings": ["ScAl₃N₄ is a small ordered cell, which stands for a crystal whose mixed atoms are usually disordered. Its gap and band edges may differ from a random one's by a few tenths of an eV.", "Nothing tests how far the two crystals would react in time, or whether this interface could be grown. Other faces, endings or oxygen contents can give very different values."], "substrate": {"formula": "ScAl3N4", "space_group": "Cm", "lattice_lengths_A": [11.554, 3.202, 5.592], "face": "(010)", "cells_in_the_ending": 1, "outer_planes_before_relaxing": "ScAl₃N₄, ScAl₃N₄ at 1.6 Å", "on_the_relaxed_bare_face": "each element's outermost atom lies at a depth of 0.0 Å for Sc, 0.1 Å for N and 0.4 Å for Al", "hse06_gap_eV": 5.04, "r2scan_rvv10_gap_without_spin_orbit_coupling_eV": 4.23, "spin_orbit_coupling_included": false, "bare_ionisation_energy_eV": 6.02, "bare_electron_affinity_eV": 0.98}, "film": {"formula": "AlN", "space_group": "P6_3mc", "lattice_lengths_A": [3.102, 3.102, 4.972], "face": "(11-20)", "cells_in_the_ending": 1, "outer_planes_before_relaxing": "Al₂N₂, Al₂N₂ at 1.6 Å", "on_the_relaxed_bare_face": "each element's outermost atom lies at a depth of 0.0 Å for N and 0.2 Å for Al", "note": "The lattice lengths are the unstrained crystal's, and the bare levels the strained film's.", "hse06_gap_eV": 5.64, "r2scan_rvv10_gap_without_spin_orbit_coupling_eV": 4.88, "spin_orbit_coupling_included": false, "bare_ionisation_energy_eV": 7.02, "bare_electron_affinity_eV": 1.37}, "fit": "2 cells of AlN(11-20) on 1 of ScAl₃N₄(010), with [1-100] along [001], in 56.5 Å² and 192 atoms; the film is strained by +4.1% and +1.7% in the plane and −1.3% along its normal", "values": {"valence_offset_eV": -0.11, "conduction_offset_eV": 0.5, "work_of_separation_J_per_m2": 4.63, "shortest_distance_across_A": 1.87, "interface_dipole_eV": 0.89, "alignment": "between types I and II, as the two valence edges are nearly level"}, "standard_errors": {}, "definitions": {"valence_offset_eV": "The film's valence edge less the substrate's.", "conduction_offset_eV": "The film's conduction edge less the substrate's.", "work_of_separation_J_per_m2": "The energy to part the interface into two relaxed slabs, with the film still strained.", "shortest_distance_across_A": "The shortest distance between an atom of the substrate and one of the film.", "interface_dipole_eV": "How far joining raises the film's levels against the substrate's, from where a common vacuum level puts them."}, "search": ["the learned potential PET-MAD, with D3's dispersion, relaxed 32 placings, and has a work of separation of 4.72 J/m² for this one", "ScAl₃N₄ ends, before relaxing and in one cell of its face, in ScAl₃N₄, ScAl₃N₄ at 1.6 Å", "AlN ends, before relaxing and in one cell of its face, in Al₂N₂, Al₂N₂ at 1.6 Å", "ScAl₃N₄'s indices are on its ordered cell's axes, and its (010) is the (11-20) face of its parent wurtzite"], "other_endings": [], "bonding": "shortest distance across 1.87 Å (Al–N, the film's atom first); contacts within 1.17 times their covalent radii and 0.7 Å of both atoms' shortest: Al–N 7.1 per nm² at 1.87–1.94 Å, N–Al 5.3 per nm² at 1.91–1.92 Å, N–Sc 1.8 per nm² at 2.05 Å", "structure": {"cell_A": [[5.592, 0.0, 0.0], [0.0, 10.111, 0.0], [0.0, 0.0, 50.4]], "symbols": "Sc Al Al Al N N N N Sc Al Al Al N N N N Sc Al Al Al N N N N Sc Al Al Al N N N N Sc Al Al Al N N N N Sc Al Al Al N N N N Sc Al Al Al N N N N Sc Al Al Al N N N N Sc Al Al Al N N N N Sc Al Al Al N N N N Sc Al Al Al N N N N Sc Al Al Al N N N N Al Al N N Al Al N N Al Al N N Al Al N N Al Al N N Al Al N N Al Al N N Al Al N N Al Al N N Al Al N N Al Al N N Al Al N N Al Al N N Al Al N N Al Al N N Al Al N N Al Al N N Al Al N N Al Al N N Al Al N N Al Al N N Al Al N N Al Al N N Al Al N N", "substrate_atoms": 96, "positions_from_the_learned_potential_A": [[2.72, 4.99, 7.15], [4.48, 2.71, 7.73], [3.01, 0.13, 7.6], [4.41, 7.66, 7.64], [4.64, 4.47, 7.44], [2.86, 1.93, 7.52], [4.55, 9.41, 7.23], [2.78, 6.93, 7.51], [0.03, 10.06, 8.83], [1.87, 7.6, 8.97], [5.57, 5.1, 8.93], [1.83, 2.55, 8.97], [2.0, 9.51, 8.97], [0.0, 7.06, 8.98], [1.73, 4.41, 8.85], [0.01, 2.03, 9.03], [2.77, 5.04, 10.51], [4.69, 2.62, 10.62], [2.84, 0.04, 10.57], [4.64, 7.6, 10.6], [4.78, 4.52, 10.57], [2.82, 2.01, 10.58], [4.58, 9.48, 10.51], [2.78, 7.12, 10.59], [0.0, 10.11, 12.16], [1.91, 7.68, 12.16], [0.04, 5.11, 12.16], [1.86, 2.54, 12.16], [2.0, 9.58, 12.16], [0.04, 7.07, 12.16], [1.76, 4.41, 12.16], [0.0, 2.08, 12.16], [2.8, 5.05, 13.76], [4.7, 2.63, 13.76], [2.83, 0.05, 13.76], [4.66, 7.6, 13.76], [4.79, 4.53, 13.76], [2.84, 2.01, 13.76], [4.55, 9.47, 13.76], [2.8, 7.13, 13.76], [0.0, 10.11, 15.36], [1.91, 7.68, 15.36], [0.04, 5.11, 15.36], [1.86, 2.54, 15.36], [2.0, 9.58, 15.36], [0.04, 7.07, 15.36], [1.76, 4.41, 15.36], [0.0, 2.08, 15.36], [2.8, 5.05, 16.96], [4.7, 2.63, 16.96], [2.83, 0.05, 16.96], [4.66, 7.6, 16.96], [4.79, 4.53, 16.96], [2.84, 2.01, 16.96], [4.55, 9.47, 16.96], [2.8, 7.13, 16.96], [0.0, 10.11, 18.56], [1.91, 7.68, 18.56], [0.04, 5.11, 18.56], [1.86, 2.54, 18.56], [2.0, 9.58, 18.56], [0.04, 7.07, 18.56], [1.76, 4.41, 18.56], [0.0, 2.08, 18.56], [2.8, 5.05, 20.17], [4.7, 2.62, 20.15], [2.84, 0.05, 20.16], [4.65, 7.6, 20.15], [4.79, 4.53, 20.16], [2.83, 2.01, 20.16], [4.56, 9.47, 20.17], [2.8, 7.13, 20.15], [0.0, 10.11, 21.77], [1.9, 7.67, 21.74], [0.04, 5.1, 21.75], [1.85, 2.54, 21.75], [1.99, 9.58, 21.75], [0.03, 7.06, 21.74], [1.76, 4.41, 21.79], [5.59, 2.07, 21.74], [2.79, 5.03, 23.4], [4.69, 2.61, 23.32], [2.82, 0.04, 23.35], [4.64, 7.59, 23.33], [4.79, 4.51, 23.34], [2.81, 2.01, 23.34], [4.55, 9.47, 23.38], [2.79, 7.1, 23.32], [5.59, 10.09, 24.99], [1.88, 7.62, 24.9], [5.59, 5.09, 24.95], [1.83, 2.56, 24.93], [1.98, 9.52, 24.92], [0.01, 7.05, 24.92], [1.77, 4.45, 25.08], [5.58, 2.07, 24.9], [1.63, 7.7, 43.08], [0.16, 0.11, 43.08], [1.78, 9.47, 43.25], [0.01, 1.88, 43.25], [4.6, 7.59, 41.83], [2.78, 0.01, 41.83], [4.6, 9.51, 41.8], [2.78, 1.93, 41.8], [1.82, 7.6, 40.23], [5.57, 0.02, 40.23], [1.81, 9.53, 40.25], [5.57, 1.95, 40.25], [4.61, 7.6, 38.72], [2.77, 0.02, 38.72], [4.6, 9.53, 38.72], [2.78, 1.94, 38.72], [1.82, 7.6, 37.19], [5.56, 0.02, 37.19], [1.81, 9.53, 37.19], [5.58, 1.94, 37.19], [4.62, 7.6, 35.66], [2.77, 0.02, 35.66], [4.6, 9.53, 35.66], [2.78, 1.94, 35.66], [1.82, 7.6, 34.13], [5.56, 0.02, 34.13], [1.81, 9.53, 34.13], [5.58, 1.94, 34.13], [4.62, 7.6, 32.6], [2.77, 0.02, 32.6], [4.6, 9.53, 32.6], [2.78, 1.94, 32.6], [1.82, 7.6, 31.07], [5.56, 0.02, 31.09], [1.8, 9.53, 31.08], [5.58, 1.95, 31.07], [4.62, 7.6, 29.54], [2.76, 0.01, 29.55], [4.6, 9.53, 29.59], [2.78, 1.94, 29.54], [1.82, 7.6, 28.0], [5.55, 0.02, 28.07], [1.78, 9.53, 28.02], [5.58, 1.95, 27.99], [4.61, 7.57, 26.49], [2.79, 0.01, 26.51], [4.54, 9.46, 26.64], [2.79, 1.94, 26.47], [1.63, 2.64, 43.08], [0.16, 5.17, 43.08], [1.78, 4.41, 43.25], [0.01, 6.94, 43.25], [4.6, 2.53, 41.83], [2.78, 5.06, 41.83], [4.6, 4.46, 41.8], [2.78, 6.99, 41.8], [1.82, 2.54, 40.23], [5.57, 5.07, 40.23], [1.81, 4.47, 40.25], [5.57, 7.0, 40.25], [4.61, 2.55, 38.72], [2.77, 5.07, 38.72], [4.6, 4.47, 38.72], [2.78, 7.0, 38.72], [1.82, 2.55, 37.19], [5.56, 5.07, 37.19], [1.81, 4.47, 37.19], [5.58, 7.0, 37.19], [4.62, 2.55, 35.66], [2.77, 5.07, 35.66], [4.6, 4.47, 35.66], [2.78, 7.0, 35.66], [1.82, 2.55, 34.13], [5.56, 5.07, 34.13], [1.81, 4.47, 34.13], [5.58, 7.0, 34.13], [4.62, 2.55, 32.6], [2.77, 5.07, 32.6], [4.6, 4.47, 32.6], [2.78, 7.0, 32.6], [1.82, 2.55, 31.07], [5.57, 5.07, 31.07], [1.81, 4.47, 31.08], [5.58, 7.0, 31.07], [4.61, 2.55, 29.54], [2.77, 5.08, 29.56], [4.6, 4.47, 29.55], [2.78, 7.0, 29.54], [1.82, 2.54, 28.0], [5.57, 5.07, 28.02], [1.8, 4.47, 28.05], [5.59, 6.98, 28.02], [4.62, 2.59, 26.46], [2.75, 5.08, 26.53], [4.59, 4.51, 26.48], [2.78, 6.99, 26.46]], "relaxed_positions_A": [[2.72, 4.99, 7.15], [4.48, 2.71, 7.73], [3.01, 0.13, 7.6], [4.41, 7.66, 7.64], [4.64, 4.47, 7.44], [2.86, 1.93, 7.52], [4.55, 9.41, 7.23], [2.78, 6.93, 7.51], [0.03, 10.06, 8.83], [1.87, 7.6, 8.97], [5.57, 5.1, 8.93], [1.83, 2.55, 8.97], [2.0, 9.51, 8.97], [0.0, 7.06, 8.98], [1.73, 4.41, 8.85], [0.01, 2.03, 9.03], [2.77, 5.04, 10.51], [4.69, 2.62, 10.62], [2.84, 0.04, 10.57], [4.64, 7.6, 10.6], [4.78, 4.52, 10.57], [2.82, 2.01, 10.58], [4.58, 9.48, 10.51], [2.78, 7.12, 10.59], [0.0, 10.11, 12.16], [1.91, 7.68, 12.16], [0.04, 5.11, 12.16], [1.86, 2.54, 12.16], [2.0, 9.58, 12.16], [0.04, 7.07, 12.16], [1.76, 4.41, 12.16], [0.0, 2.08, 12.16], [2.8, 5.05, 13.76], [4.7, 2.63, 13.76], [2.83, 0.05, 13.76], [4.66, 7.6, 13.76], [4.79, 4.53, 13.76], [2.84, 2.01, 13.76], [4.55, 9.47, 13.76], [2.8, 7.13, 13.76], [0.0, 10.11, 15.36], [1.91, 7.68, 15.36], [0.04, 5.11, 15.36], [1.86, 2.54, 15.36], [2.0, 9.58, 15.36], [0.04, 7.07, 15.36], [1.76, 4.41, 15.36], [0.0, 2.08, 15.36], [2.8, 5.05, 16.96], [4.7, 2.63, 16.96], [2.83, 0.05, 16.96], [4.66, 7.6, 16.96], [4.79, 4.53, 16.96], [2.84, 2.01, 16.96], [4.55, 9.47, 16.96], [2.8, 7.13, 16.96], [0.0, 10.11, 18.56], [1.91, 7.68, 18.56], [0.04, 5.11, 18.56], [1.86, 2.54, 18.56], [2.0, 9.58, 18.56], [0.04, 7.07, 18.56], [1.76, 4.41, 18.56], [0.0, 2.08, 18.56], [2.79, 5.05, 20.17], [4.7, 2.62, 20.15], [2.83, 0.05, 20.16], [4.65, 7.6, 20.15], [4.79, 4.53, 20.16], [2.83, 2.02, 20.16], [4.56, 9.47, 20.17], [2.8, 7.12, 20.15], [-0.0, 10.1, 21.77], [1.9, 7.67, 21.74], [0.03, 5.11, 21.76], [1.85, 2.54, 21.75], [1.99, 9.57, 21.75], [0.03, 7.07, 21.75], [1.76, 4.42, 21.79], [5.59, 2.06, 21.74], [2.79, 5.02, 23.42], [4.69, 2.61, 23.33], [2.82, 0.05, 23.36], [4.64, 7.59, 23.34], [4.79, 4.51, 23.35], [2.82, 2.02, 23.35], [4.55, 9.47, 23.39], [2.79, 7.09, 23.32], [5.58, 10.08, 25.0], [1.88, 7.62, 24.91], [5.59, 5.09, 24.96], [1.83, 2.56, 24.95], [1.98, 9.52, 24.93], [0.01, 7.05, 24.93], [1.76, 4.45, 25.1], [5.58, 2.06, 24.91], [1.63, 7.7, 43.11], [0.16, 0.11, 43.11], [1.78, 9.46, 43.27], [0.01, 1.88, 43.27], [4.6, 7.59, 41.85], [2.78, 0.01, 41.85], [4.6, 9.51, 41.82], [2.79, 1.93, 41.82], [1.82, 7.6, 40.25], [5.57, 0.02, 40.25], [1.82, 9.53, 40.27], [5.57, 1.94, 40.27], [4.62, 7.6, 38.74], [2.77, 0.02, 38.74], [4.6, 9.52, 38.74], [2.79, 1.94, 38.74], [1.82, 7.6, 37.21], [5.56, 0.02, 37.21], [1.81, 9.53, 37.21], [5.58, 1.94, 37.21], [4.62, 7.6, 35.68], [2.77, 0.02, 35.68], [4.6, 9.53, 35.68], [2.78, 1.94, 35.68], [1.82, 7.6, 34.15], [5.56, 0.02, 34.15], [1.81, 9.53, 34.15], [5.58, 1.94, 34.15], [4.62, 7.6, 32.62], [2.77, 0.02, 32.62], [4.6, 9.53, 32.62], [2.78, 1.94, 32.62], [1.82, 7.6, 31.09], [5.57, 0.02, 31.11], [1.8, 9.53, 31.09], [5.58, 1.95, 31.09], [4.62, 7.6, 29.56], [2.76, 0.02, 29.56], [4.6, 9.53, 29.6], [2.78, 1.94, 29.55], [1.82, 7.6, 28.02], [5.55, 0.02, 28.09], [1.78, 9.53, 28.03], [5.58, 1.95, 28.01], [4.61, 7.58, 26.51], [2.79, 0.02, 26.52], [4.54, 9.47, 26.66], [2.79, 1.94, 26.48], [1.63, 2.64, 43.11], [0.16, 5.17, 43.11], [1.78, 4.41, 43.27], [0.01, 6.94, 43.27], [4.6, 2.53, 41.85], [2.78, 5.06, 41.85], [4.6, 4.46, 41.82], [2.79, 6.99, 41.82], [1.82, 2.54, 40.25], [5.57, 5.07, 40.25], [1.82, 4.47, 40.27], [5.57, 7.0, 40.27], [4.62, 2.55, 38.74], [2.77, 5.07, 38.74], [4.6, 4.47, 38.74], [2.79, 7.0, 38.74], [1.82, 2.55, 37.21], [5.56, 5.07, 37.21], [1.81, 4.47, 37.21], [5.58, 7.0, 37.21], [4.62, 2.55, 35.68], [2.77, 5.07, 35.68], [4.6, 4.47, 35.68], [2.78, 7.0, 35.68], [1.82, 2.55, 34.15], [5.56, 5.07, 34.15], [1.81, 4.47, 34.15], [5.58, 7.0, 34.15], [4.62, 2.55, 32.62], [2.77, 5.07, 32.62], [4.6, 4.47, 32.62], [2.78, 7.0, 32.62], [1.82, 2.55, 31.09], [5.57, 5.07, 31.09], [1.81, 4.47, 31.1], [5.58, 7.0, 31.09], [4.62, 2.55, 29.55], [2.77, 5.08, 29.57], [4.6, 4.47, 29.56], [2.79, 7.0, 29.55], [1.82, 2.55, 28.02], [5.57, 5.07, 28.03], [1.8, 4.47, 28.06], [5.59, 6.98, 28.03], [4.62, 2.59, 26.47], [2.76, 5.08, 26.55], [4.59, 4.51, 26.49], [2.78, 6.99, 26.48]], "largest_force_eV_per_A": 0.026}, "run_times": ["structure search with the learned potential PET-MAD and D3 (192 atoms): 392 s on 16 vCPUs (AMD EPYC).", "r²SCAN+rVV10 potentials and edges of a bulk crystal in our DFT code, 2 runs (4 to 8 atoms): 4 s each on 16 vCPUs (AMD EPYC).", "HSE06 band edges of a bulk crystal in our DFT code, 2 runs (4 to 8 atoms): 8 s each on 16 vCPUs (AMD EPYC, Intel Xeon).", "r²SCAN+rVV10 relaxation of a slab in our DFT code, 3 runs (96 to 192 atoms): 57 to 156 s each on 16 vCPUs (AMD EPYC, Intel Xeon).", "r²SCAN+rVV10 single point of a slab in our DFT code, 3 runs (96 to 192 atoms): 20 to 98 s each on 16 vCPUs (AMD EPYC, Intel Xeon)."]}